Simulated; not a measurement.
{"material": "Fm-3m PbF₂(110) on Pbcn CaB₂O₄(001)", "family": "junctions of semiconductors and insulators", "design": {"substrate": "CaB2O4", "film": "PbF2", "fit": 1}, "method": "One abrupt interface between two stoichiometric slabs in vacuum, at 0 K, with the film strained to the substrate. Indices are on the axes of each space group's standard setting. Each crystal was relaxed beforehand in r²SCAN+rVV10 in VASP. The learned potential PET-MAD ranked its faces and endings, and with D3 chose the arrangement, and but for magnetic metals and some other magnets set the film's thinning and inner displacements and each slab's far face, which DFT holds as they are. r²SCAN+rVV10 in our DFT code (PAW, 480 eV, dipole correction) relaxed up to 6 Å on each side of the interface, and the same atoms of each slab alone, for up to three pairs of endings. The values are those of the pair with the highest work of separation less the cost of its two cuts, which is the potential's less what the bare slabs gain in DFT. Band edges are those of the unstrained bulk crystals in HSE06, plus any spin–orbit shift, lined up by the atoms' potentials in each slab's middle, and followed to the interface along any field there. The spin–orbit shifts of PbF₂ are HSE06's own, on that build. They're how far the whole zone's edges move, against the mean potential, when the coupling is turned on.", "check_against_measurements": {"summary": "The valence offsets were compared with published measurements on 103 pairs, whatever face was measured, and the conduction offsets on 40, many of them derived from measured gaps. They were 0.91 and 0.93 eV off (root mean square). Half of the valence offsets were within 0.38 eV, but 19 missed by over 1 eV, and the worst by 3.9 eV. Sorted afterwards, those with a face that is said to be made neutral by a partly filled plane, or with a warning of a field, did no better than predicting no change, and those with a gap of over 6 eV were about 1.2 eV off. The work and the dipole are unchecked. About a fifth of the library was added after this comparison: most of its magnets, ordered alloys and semimetals, every crystal of over 24 atoms, and those with Pr, Nd or a noble gas.", "properties": {"valence offset": {"bar": "missed, with a mean error in a change of 0.92 eV, against a bar of 0.35 and 1.76 for predicting no change", "least_change_taken_as_resolved": "0.95 eV"}, "conduction offset": {"bar": "missed, with a mean error in a change of 0.70 eV, against a bar of 0.35 and 1.42 for predicting no change", "least_change_taken_as_resolved": "0.95 eV"}}}, "known_limit": "Our DFT code often warns that a k-mesh, which is shifted off Γ, lacks the crystal's symmetry. For 107 bulk crystals with that warning, the HSE06 gaps were within 0.1 eV of VASP's. Its effect on the slabs is untested.", "warnings": ["Only those faces of CaB₂O₄ that have small cells were tried, so it may have one of lower energy.", "Nothing tests how far the two crystals would react in time, or whether this interface could be grown. Other faces, endings or oxygen contents can give very different values."], "caution": "Some of these results are doubtful; see the notes after them.", "substrate": {"formula": "CaB2O4", "space_group": "Pbcn", "lattice_lengths_A": [11.622, 4.276, 6.104], "face": "(001)", "cells_in_the_ending": 1, "outer_planes_before_relaxing": "B₂O₂, O₂ at 0.3 Å, Ca₂ at 1.0 Å, B₂O₂ at 1.6 Å", "on_the_relaxed_bare_face": "each element's outermost atom lies at a depth of 0.0 Å for B, 0.0 Å for O and 0.8 Å for Ca", "hse06_gap_eV": 7.22, "r2scan_rvv10_gap_without_spin_orbit_coupling_eV": 5.96, "spin_orbit_coupling_included": false, "bare_ionisation_energy_eV": 7.33, "bare_electron_affinity_eV": 0.11}, "film": {"formula": "PbF2", "space_group": "Fm-3m", "lattice_lengths_A": [5.894, 5.894, 5.894], "face": "(110)", "cells_in_the_ending": 1, "outer_planes_before_relaxing": "PbF₂, PbF₂ at 2.1 Å", "on_the_relaxed_bare_face": "each element's outermost atom lies at a depth of 0.0 Å for Pb and 0.1 Å for F", "note": "The lattice lengths are the unstrained crystal's, and the bare levels the strained film's.", "hse06_gap_eV": 5.32, "r2scan_rvv10_gap_without_spin_orbit_coupling_eV": 4.88, "spin_orbit_coupling_included": true, "bare_ionisation_energy_eV": 7.13, "bare_electron_affinity_eV": 1.81}, "fit": "2 cells of PbF₂(110) on 1 of CaB₂O₄(001), with [1-10] along [010], in 49.7 Å² and 138 atoms; the film is strained by +2.6% and −1.4% in the plane and −0.6% along its normal", "values": {"valence_offset_eV": -0.17, "conduction_offset_eV": -2.06, "work_of_separation_J_per_m2": 0.51, "shortest_distance_across_A": 2.3, "interface_dipole_eV": -0.36, "alignment": "staggered (type II), with the lower conduction edge in PbF₂ and the higher valence edge in CaB₂O₄"}, "standard_errors": {}, "definitions": {"valence_offset_eV": "The film's valence edge less the substrate's.", "conduction_offset_eV": "The film's conduction edge less the substrate's.", "work_of_separation_J_per_m2": "The energy to part the interface into two relaxed slabs, with the film still strained.", "shortest_distance_across_A": "The shortest distance between an atom of the substrate and one of the film.", "interface_dipole_eV": "How far joining raises the film's levels against the substrate's, from where a common vacuum level puts them."}, "search": ["the learned potential PET-MAD, with D3's dispersion, relaxed 32 placings, and has a work of separation of 0.50 J/m² for this one", "CaB₂O₄ ends, before relaxing and in one cell of its face, in B₂O₂, O₂ at 0.3 Å, Ca₂ at 1.0 Å, B₂O₂ at 1.6 Å", "PbF₂ ends, before relaxing and in one cell of its face, in PbF₂, PbF₂ at 2.1 Å"], "other_endings": [], "bonding": "shortest distance across 2.30 Å (F–Ca, the film's atom first); contacts within 1.17 times their covalent radii and 0.7 Å of both atoms' shortest: F–Ca 4.0 per nm² at 2.30–2.34 Å", "structure": {"cell_A": [[4.276, 0.0, 0.0], [0.0, 11.622, 0.0], [0.0, 0.0, 50.4]], "symbols": "O O B B O O Ca Ca O O B B O O O O B B O O Ca Ca O O B B O O O O B B O O Ca Ca O O B B O O O O B B O O Ca Ca O O B B O O O O B B O O Ca Ca O O B B O O O O B B O O Ca Ca O O B B O O Pb F F Pb F F Pb F F Pb F F Pb F F Pb F F Pb F F Pb F F Pb F F Pb F F Pb F F Pb F F Pb F F Pb F F Pb F F Pb F F Pb F F Pb F F", "substrate_atoms": 84, "positions_from_the_learned_potential_A": [[3.28, 4.85, 7.64], [1.14, 0.95, 7.65], [3.69, 3.6, 7.62], [1.55, 2.21, 7.62], [2.94, 2.42, 7.65], [0.8, 3.38, 7.65], [3.38, 0.09, 8.39], [1.24, 5.72, 8.38], [0.58, 8.21, 8.58], [2.72, 9.22, 8.59], [1.35, 9.34, 8.89], [3.49, 8.09, 8.89], [0.89, 10.47, 9.39], [3.04, 6.96, 9.39], [3.3, 1.01, 10.46], [1.16, 4.8, 10.46], [2.86, 2.24, 10.68], [0.73, 3.57, 10.68], [3.62, 3.39, 10.82], [1.48, 2.42, 10.82], [0.99, 11.59, 11.41], [3.12, 5.84, 11.41], [1.47, 9.21, 12.11], [3.61, 8.22, 12.11], [0.71, 8.05, 12.21], [2.85, 9.38, 12.21], [1.15, 6.81, 12.37], [3.29, 10.62, 12.37], [3.13, 4.81, 13.51], [0.99, 1.0, 13.51], [3.56, 3.58, 13.71], [1.42, 2.24, 13.71], [2.81, 2.41, 13.84], [0.67, 3.4, 13.84], [3.3, 0.0, 14.47], [1.16, 5.81, 14.47], [0.67, 8.22, 15.09], [2.81, 9.21, 15.09], [1.42, 9.39, 15.22], [3.56, 8.05, 15.22], [0.99, 10.62, 15.42], [3.13, 6.81, 15.42], [3.29, 1.0, 16.56], [1.15, 4.81, 16.56], [2.85, 2.24, 16.76], [0.72, 3.58, 16.76], [3.61, 3.4, 16.9], [1.47, 2.41, 16.9], [0.98, 0.0, 17.52], [3.11, 5.81, 17.52], [1.47, 9.21, 18.14], [3.61, 8.22, 18.14], [0.72, 8.05, 18.27], [2.85, 9.39, 18.27], [1.15, 6.81, 18.48], [3.29, 10.62, 18.48], [3.13, 4.82, 19.62], [0.98, 1.02, 19.6], [3.56, 3.58, 19.81], [1.42, 2.25, 19.8], [2.8, 2.43, 19.91], [0.67, 3.4, 19.97], [3.3, 0.01, 20.56], [1.17, 5.81, 20.58], [0.65, 8.23, 21.18], [2.79, 9.2, 21.16], [1.41, 9.39, 21.29], [3.55, 8.04, 21.31], [0.99, 10.63, 21.49], [3.12, 6.81, 21.54], [3.35, 1.13, 22.59], [1.2, 4.81, 22.71], [2.9, 2.3, 22.97], [0.76, 3.6, 23.03], [3.66, 3.44, 23.24], [1.52, 2.46, 23.24], [0.97, 0.01, 23.63], [3.14, 5.82, 23.67], [1.47, 9.27, 24.06], [3.61, 8.29, 24.02], [0.72, 8.12, 24.19], [2.86, 9.48, 24.13], [1.15, 6.92, 24.52], [3.27, 10.69, 24.33], [2.62, 7.92, 42.78], [0.59, 6.56, 42.72], [0.59, 3.47, 42.71], [0.56, 5.01, 40.9], [2.7, 3.51, 40.89], [2.7, 6.52, 40.91], [2.7, 7.92, 38.67], [0.58, 6.5, 38.68], [0.57, 3.52, 38.67], [0.57, 5.01, 36.63], [2.71, 3.58, 36.63], [2.71, 6.45, 36.63], [2.71, 7.92, 34.56], [0.57, 6.48, 34.56], [0.57, 3.54, 34.56], [0.57, 5.01, 32.49], [2.71, 3.58, 32.49], [2.71, 6.45, 32.49], [2.7, 7.91, 30.46], [0.55, 6.52, 30.51], [0.59, 3.56, 30.3], [0.49, 4.92, 28.28], [2.79, 3.55, 28.4], [2.68, 6.36, 28.55], [2.66, 7.62, 26.6], [3.2, 5.41, 25.96], [0.72, 3.08, 26.83], [2.62, 2.11, 42.78], [0.59, 0.75, 42.72], [0.59, 9.28, 42.71], [0.56, 10.83, 40.9], [2.7, 9.32, 40.89], [2.7, 0.71, 40.91], [2.7, 2.11, 38.67], [0.58, 0.69, 38.68], [0.57, 9.33, 38.67], [0.57, 10.82, 36.63], [2.71, 9.39, 36.63], [2.71, 0.64, 36.63], [2.71, 2.11, 34.56], [0.57, 0.67, 34.56], [0.57, 9.35, 34.56], [0.57, 10.82, 32.49], [2.71, 9.39, 32.49], [2.71, 0.64, 32.49], [2.71, 2.09, 30.38], [0.6, 0.63, 30.25], [0.56, 9.45, 30.36], [0.57, 10.71, 28.29], [2.71, 9.58, 28.47], [2.77, 0.78, 28.19], [2.74, 2.1, 26.32], [0.97, 0.57, 25.86], [0.55, 8.1, 27.56]], "relaxed_positions_A": [[3.28, 4.85, 7.64], [1.14, 0.95, 7.65], [3.69, 3.6, 7.62], [1.55, 2.21, 7.62], [2.94, 2.42, 7.65], [0.8, 3.38, 7.65], [3.38, 0.09, 8.39], [1.24, 5.72, 8.38], [0.58, 8.21, 8.58], [2.72, 9.22, 8.59], [1.35, 9.34, 8.89], [3.49, 8.09, 8.89], [0.89, 10.47, 9.39], [3.04, 6.96, 9.39], [3.3, 1.01, 10.46], [1.16, 4.8, 10.46], [2.86, 2.24, 10.68], [0.73, 3.57, 10.68], [3.62, 3.39, 10.82], [1.48, 2.42, 10.82], [0.99, 11.59, 11.41], [3.12, 5.84, 11.41], [1.47, 9.21, 12.11], [3.61, 8.22, 12.11], [0.71, 8.05, 12.21], [2.85, 9.38, 12.21], [1.15, 6.81, 12.37], [3.29, 10.62, 12.37], [3.13, 4.81, 13.51], [0.99, 1.0, 13.51], [3.56, 3.58, 13.71], [1.42, 2.24, 13.71], [2.81, 2.41, 13.84], [0.67, 3.4, 13.84], [3.3, 0.0, 14.47], [1.16, 5.81, 14.47], [0.67, 8.22, 15.09], [2.81, 9.21, 15.09], [1.42, 9.39, 15.22], [3.56, 8.05, 15.22], [0.99, 10.62, 15.42], [3.13, 6.81, 15.42], [3.29, 1.0, 16.56], [1.15, 4.81, 16.56], [2.85, 2.24, 16.76], [0.72, 3.58, 16.76], [3.61, 3.4, 16.9], [1.47, 2.41, 16.9], [0.98, 0.0, 17.52], [3.11, 5.81, 17.52], [1.47, 9.21, 18.14], [3.61, 8.22, 18.14], [0.72, 8.05, 18.27], [2.85, 9.39, 18.27], [1.15, 6.81, 18.48], [3.29, 10.62, 18.48], [3.12, 4.82, 19.62], [0.97, 1.02, 19.6], [3.55, 3.58, 19.82], [1.41, 2.25, 19.81], [2.79, 2.42, 19.92], [0.66, 3.41, 19.98], [3.29, 0.02, 20.56], [1.16, 5.81, 20.58], [0.65, 8.23, 21.18], [2.78, 9.2, 21.16], [1.4, 9.39, 21.3], [3.54, 8.04, 21.32], [0.98, 10.63, 21.51], [3.12, 6.81, 21.55], [3.36, 1.14, 22.59], [1.2, 4.8, 22.71], [2.91, 2.31, 22.98], [0.77, 3.6, 23.04], [3.66, 3.44, 23.25], [1.53, 2.45, 23.25], [0.97, 0.01, 23.64], [3.13, 5.82, 23.68], [1.46, 9.27, 24.08], [3.6, 8.3, 24.02], [0.71, 8.12, 24.2], [2.85, 9.48, 24.14], [1.15, 6.92, 24.53], [3.26, 10.7, 24.33], [2.62, 7.92, 42.73], [0.6, 6.56, 42.67], [0.6, 3.47, 42.66], [0.56, 5.02, 40.85], [2.7, 3.52, 40.84], [2.7, 6.53, 40.86], [2.71, 7.92, 38.62], [0.58, 6.5, 38.63], [0.58, 3.53, 38.62], [0.58, 5.02, 36.58], [2.71, 3.58, 36.58], [2.71, 6.45, 36.58], [2.71, 7.92, 34.51], [0.58, 6.49, 34.51], [0.57, 3.55, 34.51], [0.58, 5.02, 32.44], [2.71, 3.58, 32.44], [2.71, 6.45, 32.44], [2.71, 7.91, 30.41], [0.55, 6.53, 30.5], [0.59, 3.56, 30.27], [0.49, 4.92, 28.22], [2.79, 3.53, 28.35], [2.69, 6.32, 28.54], [2.66, 7.62, 26.62], [3.18, 5.41, 25.98], [0.73, 3.11, 26.76], [2.62, 2.11, 42.73], [0.6, 0.75, 42.67], [0.6, 9.29, 42.66], [0.56, 10.83, 40.85], [2.7, 9.33, 40.84], [2.7, 0.71, 40.86], [2.71, 2.11, 38.62], [0.58, 0.69, 38.63], [0.58, 9.34, 38.62], [0.58, 10.83, 36.58], [2.71, 9.39, 36.58], [2.71, 0.64, 36.58], [2.71, 2.11, 34.51], [0.58, 0.68, 34.51], [0.57, 9.36, 34.51], [0.58, 10.83, 32.44], [2.71, 9.39, 32.44], [2.71, 0.64, 32.44], [2.72, 2.1, 30.34], [0.6, 0.62, 30.23], [0.57, 9.47, 30.34], [0.58, 10.71, 28.28], [2.71, 9.59, 28.46], [2.76, 0.77, 28.18], [2.75, 2.08, 26.3], [0.95, 0.57, 25.87], [0.55, 8.04, 27.61]], "largest_force_eV_per_A": 0.052}, "notes_on_the_results": {"warnings": ["The joined cell has rearranged, moving an atom of F in PbF₂ by 2.0 Å, and another search could end elsewhere.", "The comparison with measurements had no search of the whole zone, and took every spin–orbit shift from r²SCAN, so it doesn't test how the edges of PbF₂ are found here."]}, "run_times": ["structure search with the learned potential PET-MAD and D3 (138 atoms): 488 s on 16 vCPUs (AMD EPYC).", "r²SCAN+rVV10 potentials and edges of a bulk crystal in our DFT code, 2 runs (3 to 28 atoms): 5 to 9 s each on 16 vCPUs (AMD EPYC).", "HSE06 band edges of a bulk crystal in our DFT code (28 atoms): 10 s on 60 vCPUs (AMD EPYC).", "HSE06 band edges of a bulk crystal in our DFT code (3 atoms): 6 s on 16 vCPUs (AMD EPYC).", "r²SCAN+rVV10 relaxation of a slab in our DFT code, 3 runs (54 to 138 atoms): 72 to 264 s each on 16 vCPUs (AMD EPYC, Intel Xeon).", "r²SCAN+rVV10 single point of a slab in our DFT code, 3 runs (54 to 138 atoms): 18 to 454 s each on 16 vCPUs (AMD EPYC, Intel Xeon).", "HSE06 band edges of CaB₂O₄, at listed points and over the zone, in our DFT code (28 atoms): 17 s on 16 vCPUs (AMD EPYC).", "HSE06 band edges of PbF₂, at listed points and over the zone, in our DFT code (3 atoms): 8 s on 16 vCPUs (AMD EPYC).", "HSE06 band edges of PbF₂ over the zone, without and with spin–orbit coupling, each started from r²SCAN, in our DFT code (3 atoms): 28 s on 16 vCPUs (Intel Xeon)."]}